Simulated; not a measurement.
{"formula": "Ca2Ir3In9", "space_group": "Cmcm", "property": "Bader charges", "method": {"name": "r²SCAN, with Bader's analysis of the density", "program": "our DFT code", "known_error": "In our tests on over 100 crystals, our DFT code's and VASP's mean charges of an element differed by 0.01 e in the median, and by about 0.3 e at most, in perchlorates, where our DFT code's match a calculation with all the electrons."}, "notes": ["Sites are numbered by element in the order of the structure's list, and are given only where an element's atoms differ by 0.05 e or more.", "A Bader charge is not an oxidation state: in a salt it's usually smaller, and in an alloy it also counts how the atoms share the space.", "Our own script averages the atoms' charges, and gives any maximum of the density on a bond between two like atoms of a non-metal or metalloid to those atoms.", "Electrons between the atoms, as in an electride, count as an atom's unless the density has a maximum there.", "The values leave out spin–orbit coupling."], "values": {"mean_charges_e": {"Ca": 1.35, "Ir": -1.42, "In": 0.17}, "charges_of_unlike_sites_e": {"In1": 0.04, "In2": 0.28, "In3": 0.05, "In4": 0.21}, "mean_basin_volumes_Å3": {"Ca": 14.4, "Ir": 25.6, "In": 21.5}}, "structure": {"cell": {"a": 14.044, "b": 8.141, "c": 10.472}, "sites": [["Ca", "8g", 0.1645, 0.1664, 0.25], ["Ir", "4a", 0, 0, 0], ["Ir", "8e", 0.3295, 0, 0], ["In", "4c", 0, 0.8868, 0.25], ["In", "8f", 0, 0.3301, 0.0619], ["In", "8g", 0.1114, 0.5517, 0.25], ["In", "16h", 0.1688, 0.1654, 0.574]], "relaxed_in": "r²SCAN", "starting_structure": "a guess, made by putting other elements into another crystal's structure, and relaxing or resizing it with learned potentials"}, "ground_state": {"method": "r²SCAN", "program": "our DFT code", "energy_above_hull_meV_per_atom": 6, "magnetic_order": "none"}, "run_times": {"this_property": ["Our DFT code, r²SCAN single point with Bader charges (28 atoms, 144 k-points): 53 s on 16 vCPUs (Intel Xeon)."]}}